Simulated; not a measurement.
{"material": "Pmc2₁ InGaN₂(010) [wurtzite (10-10)] on Cmc2₁ Si₂N₂O(110)", "family": "junctions of semiconductors and insulators", "design": {"substrate": "Si2N2O", "film": "InGaN2", "fit": 1}, "method": "One abrupt interface between two stoichiometric slabs in vacuum, at 0 K, with the film strained to the substrate. Indices are on the axes of each space group's standard setting. Each crystal was relaxed beforehand in r²SCAN+rVV10 in VASP. The learned potential PET-MAD ranked its faces and endings, and with D3 chose the arrangement, and but for magnetic metals and some other magnets set the film's thinning and inner displacements and each slab's far face, which DFT holds as they are. r²SCAN+rVV10 in our DFT code (PAW, 480 eV, dipole correction) relaxed up to 6 Å on each side of the interface, and the same atoms of each slab alone, for up to three pairs of endings. The values are those of the pair with the highest work of separation less the cost of its two cuts, which is the potential's less what the bare slabs gain in DFT. Band edges are those of the unstrained bulk crystals in HSE06, plus any spin–orbit shift from r²SCAN in VASP, lined up by the atoms' potentials in each slab's middle, and followed to the interface along any field there.", "check_against_measurements": {"summary": "The valence offsets were compared with published measurements on 103 pairs, whatever face was measured, and the conduction offsets on 40, many of them derived from measured gaps. They were 0.91 and 0.93 eV off (root mean square). Half of the valence offsets were within 0.38 eV, but 19 missed by over 1 eV, and the worst by 3.9 eV. Sorted afterwards, those with a face that is said to be made neutral by a partly filled plane, or with a warning of a field, did no better than predicting no change, and those with a gap of over 6 eV were about 1.2 eV off. The work and the dipole are unchecked. About a fifth of the library was added after this comparison: most of its magnets, ordered alloys and semimetals, every crystal of over 24 atoms, and those with Pr, Nd or a noble gas.", "properties": {"valence offset": {"bar": "missed, with a mean error in a change of 0.92 eV, against a bar of 0.35 and 1.76 for predicting no change", "least_change_taken_as_resolved": "0.95 eV"}, "conduction offset": {"bar": "missed, with a mean error in a change of 0.70 eV, against a bar of 0.35 and 1.42 for predicting no change", "least_change_taken_as_resolved": "0.95 eV"}}}, "warnings": ["Under this face, InGaN₂'s ordered cell has planes with unlike shares of In and Ga, where a random alloy's are alike. So its bare levels and the values belong to this ordering and ending, and needn't be the alloy's.", "InGaN₂ is a small ordered cell, which stands for a crystal whose mixed atoms are usually disordered. Its gap and band edges may differ from a random one's by a few tenths of an eV.", "Nothing tests how far the two crystals would react in time, or whether this interface could be grown. Other faces, endings or oxygen contents can give very different values."], "substrate": {"formula": "Si2N2O", "space_group": "Cmc2_1", "lattice_lengths_A": [8.874, 5.489, 4.849], "face": "(110)", "cells_in_the_ending": 1, "outer_planes_before_relaxing": "SiN, O at 0.6 Å, N at 1.2 Å, Si₂ at 1.6 Å", "on_the_relaxed_bare_face": "each element's outermost atom lies at a depth of 0.0 Å for N, 0.4 Å for Si and 0.5 Å for O", "hse06_gap_eV": 6.65, "r2scan_rvv10_gap_without_spin_orbit_coupling_eV": 5.54, "spin_orbit_coupling_included": false, "bare_ionisation_energy_eV": 7.83, "bare_electron_affinity_eV": 1.18}, "film": {"formula": "InGaN2", "space_group": "Pmc2_1", "lattice_lengths_A": [3.341, 5.848, 5.45], "face": "(010)", "cells_in_the_ending": 1, "outer_planes_before_relaxing": "InN, GaN at 1.0 Å, GaN at 2.8 Å", "on_the_relaxed_bare_face": "each element's outermost atom lies at a depth of 0.0 Å for N, 0.1 Å for In and 0.9 Å for Ga", "note": "The lattice lengths are the unstrained crystal's, and the bare levels the strained film's.", "hse06_gap_eV": 1.59, "r2scan_rvv10_gap_without_spin_orbit_coupling_eV": 0.82, "spin_orbit_coupling_included": true, "bare_ionisation_energy_eV": 5.67, "bare_electron_affinity_eV": 4.07}, "fit": "3 cells of InGaN₂(010) on 2 of Si₂N₂O(110), with [001] along [1-10], in 50.6 Å² and 176 atoms; the film is strained by −3.2% and −4.3% in the plane and +3.2% along its normal", "values": {"valence_offset_eV": 1.44, "conduction_offset_eV": -3.62, "work_of_separation_J_per_m2": 2.09, "shortest_distance_across_A": 1.8, "interface_dipole_eV": -0.72, "alignment": "straddling (type I), with the lower conduction edge in InGaN₂ and the higher valence edge in InGaN₂"}, "standard_errors": {}, "definitions": {"valence_offset_eV": "The film's valence edge less the substrate's.", "conduction_offset_eV": "The film's conduction edge less the substrate's.", "work_of_separation_J_per_m2": "The energy to part the interface into two relaxed slabs, with the film still strained.", "shortest_distance_across_A": "The shortest distance between an atom of the substrate and one of the film.", "interface_dipole_eV": "How far joining raises the film's levels against the substrate's, from where a common vacuum level puts them."}, "search": ["the learned potential PET-MAD, with D3's dispersion, relaxed 32 placings of 2 pairs of endings, and has a work of separation of 2.08 J/m² for this one", "Si₂N₂O ends, before relaxing and in one cell of its face, in SiN, O at 0.6 Å, N at 1.2 Å, Si₂ at 1.6 Å", "InGaN₂ ends, before relaxing and in one cell of its face, in InN, GaN at 1.0 Å, GaN at 2.8 Å", "InGaN₂'s indices are on its ordered cell's axes, and its (010) is the (10-10) face of its parent wurtzite"], "other_endings": ["in the same DFT with InGaN₂ ending in GaN, InN at 1.0 Å, which ranks 0.42 J/m² behind: valence offset +0.96 eV, conduction offset −4.10 eV, dipole −0.15 eV and work of separation 1.84 J/m², with a bare ionisation energy of 6.72 eV for InGaN₂ and N–Si nearest across (its joined cell's furthest atom, of O, moved 0.57 Å)"], "bonding": "shortest distance across 1.80 Å (N–Si, the film's atom first); contacts within 1.17 times their covalent radii and 0.7 Å of both atoms' shortest: N–Si 4.0 per nm² at 1.80 Å, In–N 4.0 per nm² at 2.19–2.36 Å", "structure": {"cell_A": [[0.0, 5.217, 0.0], [-9.698, 0.0, 0.0], [0.0, 0.0, 56.0]], "symbols": "N Si O N Si Si N O Si N N Si O N Si Si N O Si N N Si O N Si Si N O Si N N Si O N Si Si N O Si N N Si O N Si Si N O Si N N Si O N Si Si N O Si N N Si O N Si Si N O Si N N Si O N Si Si N O Si N In N Ga N N Ga N In In N Ga N N Ga N In In N Ga N N Ga N In In N Ga N N Ga N In In N Ga N N Ga N In In N Ga N N Ga N In In N Ga N N Ga N In In N Ga N N Ga N In In N Ga N N Ga N In In N Ga N N Ga N In In N Ga N N Ga N In In N Ga N N Ga N In", "substrate_atoms": 80, "positions_from_the_learned_potential_A": [[-4.12, 2.26, 7.58], [-2.62, 2.62, 8.0], [-2.03, 4.1, 8.11], [-1.67, 1.46, 8.74], [-9.67, 1.68, 8.98], [-2.42, 0.01, 9.26], [-4.1, 0.19, 9.55], [-4.63, 2.77, 10.21], [-0.0, 4.31, 10.66], [-1.68, 4.71, 10.72], [-4.1, 4.51, 12.2], [-2.43, 4.88, 12.27], [-2.17, 1.17, 12.8], [-1.68, 3.77, 13.36], [-0.0, 4.01, 13.67], [-2.43, 2.33, 13.91], [-4.1, 2.56, 14.23], [-4.59, 5.16, 14.79], [-0.0, 1.45, 15.32], [-1.68, 1.84, 15.39], [-4.1, 1.61, 16.87], [-2.43, 1.99, 16.93], [-2.17, 3.5, 17.47], [-1.68, 0.89, 18.03], [-0.0, 1.12, 18.34], [-2.43, 4.66, 18.58], [-4.1, 4.89, 18.9], [-4.59, 2.27, 19.46], [-9.69, 3.78, 19.99], [-1.66, 4.2, 20.06], [-4.06, 3.82, 21.53], [-2.4, 4.22, 21.61], [-2.18, 0.43, 22.35], [-1.65, 3.04, 22.58], [-0.03, 3.38, 22.99], [-2.34, 1.67, 23.39], [-4.02, 1.89, 23.77], [-4.69, 4.49, 24.06], [-9.63, 0.86, 24.76], [-1.46, 1.61, 24.82], [-8.97, 2.26, 7.58], [-7.47, 2.62, 8.0], [-6.88, 4.1, 8.11], [-6.52, 1.46, 8.74], [-4.82, 1.68, 8.98], [-7.27, 0.01, 9.26], [-8.95, 0.19, 9.55], [-9.48, 2.77, 10.21], [-4.85, 4.31, 10.66], [-6.53, 4.71, 10.72], [-8.95, 4.51, 12.2], [-7.28, 4.88, 12.27], [-7.02, 1.17, 12.8], [-6.52, 3.77, 13.36], [-4.85, 4.01, 13.67], [-7.27, 2.33, 13.91], [-8.95, 2.56, 14.23], [-9.44, 5.16, 14.79], [-4.85, 1.45, 15.32], [-6.52, 1.84, 15.39], [-8.95, 1.61, 16.87], [-7.27, 1.99, 16.93], [-7.02, 3.5, 17.47], [-6.52, 0.89, 18.03], [-4.85, 1.12, 18.34], [-7.27, 4.66, 18.58], [-8.95, 4.89, 18.9], [-9.44, 2.27, 19.46], [-4.84, 3.78, 20.0], [-6.51, 4.23, 20.07], [-8.92, 3.85, 21.53], [-7.26, 4.29, 21.61], [-7.11, 0.51, 22.36], [-6.46, 3.12, 22.55], [-4.81, 3.27, 22.98], [-7.21, 1.82, 23.34], [-8.84, 2.12, 23.81], [-9.65, 4.66, 23.97], [-5.02, 0.72, 24.74], [-6.4, 1.66, 24.78], [-8.65, 0.78, 48.23], [-8.65, 2.82, 48.42], [-0.56, 3.24, 47.46], [-0.57, 5.14, 47.24], [-0.57, 2.54, 45.62], [-0.57, 0.65, 45.43], [-8.65, 0.13, 44.49], [-8.65, 3.21, 44.45], [-8.65, 0.61, 42.41], [-8.65, 2.75, 42.35], [-0.57, 3.25, 41.36], [-0.57, 5.15, 41.24], [-0.57, 2.54, 39.58], [-0.57, 0.64, 39.46], [-8.65, 0.14, 38.47], [-8.65, 3.22, 38.41], [-8.65, 0.61, 36.37], [-8.65, 2.75, 36.31], [-0.57, 3.25, 35.33], [-0.57, 5.15, 35.21], [-0.57, 2.54, 33.55], [-0.57, 0.64, 33.42], [-8.65, 0.14, 32.44], [-8.65, 3.22, 32.38], [-8.58, 0.64, 30.35], [-8.61, 2.77, 30.29], [-0.56, 3.24, 29.36], [-0.52, 5.13, 29.3], [-0.51, 2.49, 27.59], [-0.63, 0.59, 27.54], [-8.8, 0.31, 26.26], [-8.7, 3.38, 26.41], [-2.18, 0.78, 48.23], [-2.18, 2.82, 48.42], [-3.8, 3.24, 47.46], [-3.8, 5.14, 47.24], [-3.8, 2.54, 45.62], [-3.8, 0.65, 45.43], [-2.18, 0.13, 44.49], [-2.18, 3.21, 44.45], [-2.18, 0.61, 42.41], [-2.18, 2.75, 42.35], [-3.8, 3.25, 41.36], [-3.8, 5.15, 41.24], [-3.8, 2.54, 39.58], [-3.8, 0.64, 39.46], [-2.18, 0.14, 38.47], [-2.18, 3.22, 38.41], [-2.18, 0.61, 36.37], [-2.18, 2.75, 36.31], [-3.8, 3.25, 35.33], [-3.8, 5.15, 35.21], [-3.8, 2.54, 33.55], [-3.8, 0.64, 33.42], [-2.18, 0.14, 32.44], [-2.18, 3.22, 32.38], [-2.18, 0.59, 30.38], [-2.19, 2.72, 30.28], [-3.8, 3.21, 29.29], [-3.83, 5.11, 29.29], [-3.83, 2.44, 27.5], [-3.7, 0.52, 27.51], [-2.16, 5.06, 26.73], [-2.15, 3.04, 26.34], [-5.42, 0.78, 48.23], [-5.41, 2.82, 48.42], [-7.03, 3.24, 47.46], [-7.03, 5.14, 47.24], [-7.03, 2.54, 45.62], [-7.03, 0.65, 45.43], [-5.42, 0.13, 44.49], [-5.41, 3.21, 44.45], [-5.42, 0.61, 42.41], [-5.42, 2.75, 42.35], [-7.03, 3.25, 41.36], [-7.03, 5.15, 41.24], [-7.03, 2.54, 39.58], [-7.03, 0.64, 39.46], [-5.42, 0.14, 38.47], [-5.41, 3.22, 38.41], [-5.42, 0.61, 36.37], [-5.42, 2.75, 36.31], [-7.03, 3.25, 35.33], [-7.03, 5.15, 35.21], [-7.03, 2.54, 33.55], [-7.03, 0.64, 33.42], [-5.42, 0.14, 32.44], [-5.41, 3.22, 32.38], [-5.47, 0.62, 30.34], [-5.44, 2.76, 30.26], [-7.03, 3.3, 29.28], [-7.04, 5.2, 29.02], [-7.05, 2.64, 27.47], [-7.01, 0.75, 27.21], [-5.24, 0.12, 26.41], [-5.4, 3.2, 26.29]], "relaxed_positions_A": [[-4.12, 2.26, 7.58], [-2.62, 2.62, 8.0], [-2.03, 4.1, 8.11], [-1.67, 1.46, 8.74], [-9.67, 1.68, 8.98], [-2.42, 0.01, 9.26], [-4.1, 0.19, 9.55], [-4.63, 2.77, 10.21], [-0.0, 4.31, 10.66], [-1.68, 4.71, 10.72], [-4.1, 4.51, 12.2], [-2.43, 4.88, 12.27], [-2.17, 1.17, 12.8], [-1.68, 3.77, 13.36], [-0.0, 4.01, 13.67], [-2.43, 2.33, 13.91], [-4.1, 2.56, 14.23], [-4.59, 5.16, 14.79], [-0.0, 1.45, 15.32], [-1.68, 1.84, 15.39], [-4.1, 1.61, 16.87], [-2.43, 1.99, 16.93], [-2.17, 3.5, 17.47], [-1.68, 0.89, 18.03], [-0.0, 1.12, 18.34], [-2.43, 4.66, 18.58], [-4.1, 4.89, 18.9], [-4.59, 2.27, 19.46], [-9.69, 3.78, 19.99], [-1.66, 4.2, 20.06], [-4.06, 3.83, 21.53], [-2.4, 4.24, 21.61], [-2.18, 0.46, 22.33], [-1.65, 3.06, 22.59], [-0.02, 3.39, 22.99], [-2.34, 1.69, 23.39], [-4.02, 1.91, 23.78], [-4.65, 4.5, 24.08], [-9.63, 0.86, 24.77], [-1.46, 1.61, 24.83], [-8.97, 2.26, 7.58], [-7.47, 2.62, 8.0], [-6.88, 4.1, 8.11], [-6.52, 1.46, 8.74], [-4.82, 1.68, 8.98], [-7.27, 0.01, 9.26], [-8.95, 0.19, 9.55], [-9.48, 2.77, 10.21], [-4.85, 4.31, 10.66], [-6.53, 4.71, 10.72], [-8.95, 4.51, 12.2], [-7.28, 4.88, 12.27], [-7.02, 1.17, 12.8], [-6.52, 3.77, 13.36], [-4.85, 4.01, 13.67], [-7.27, 2.33, 13.91], [-8.95, 2.56, 14.23], [-9.44, 5.16, 14.79], [-4.85, 1.45, 15.32], [-6.52, 1.84, 15.39], [-8.95, 1.61, 16.87], [-7.27, 1.99, 16.93], [-7.02, 3.5, 17.47], [-6.52, 0.89, 18.03], [-4.85, 1.12, 18.34], [-7.27, 4.66, 18.58], [-8.95, 4.89, 18.9], [-9.44, 2.27, 19.46], [-4.84, 3.78, 20.0], [-6.51, 4.23, 20.07], [-8.92, 3.86, 21.53], [-7.26, 4.32, 21.61], [-7.11, 0.55, 22.34], [-6.46, 3.16, 22.57], [-4.8, 3.29, 22.99], [-7.21, 1.84, 23.34], [-8.83, 2.14, 23.83], [-9.64, 4.68, 23.97], [-5.02, 0.72, 24.76], [-6.4, 1.66, 24.79], [-8.67, 0.77, 48.25], [-8.67, 2.81, 48.44], [-0.58, 3.23, 47.48], [-0.59, 5.12, 47.26], [-0.59, 2.53, 45.64], [-0.59, 0.64, 45.45], [-8.67, 0.12, 44.51], [-8.67, 3.2, 44.47], [-8.67, 0.6, 42.43], [-8.67, 2.74, 42.37], [-0.59, 3.24, 41.38], [-0.59, 5.14, 41.26], [-0.59, 2.53, 39.6], [-0.59, 0.63, 39.48], [-8.67, 0.13, 38.49], [-8.67, 3.21, 38.43], [-8.67, 0.6, 36.39], [-8.67, 2.74, 36.33], [-0.59, 3.24, 35.35], [-0.59, 5.14, 35.23], [-0.59, 2.53, 33.57], [-0.59, 0.63, 33.44], [-8.67, 0.13, 32.46], [-8.67, 3.21, 32.4], [-8.61, 0.63, 30.36], [-8.63, 2.76, 30.31], [-0.58, 3.22, 29.37], [-0.54, 5.12, 29.3], [-0.53, 2.48, 27.61], [-0.67, 0.57, 27.53], [-8.81, 0.3, 26.27], [-8.73, 3.36, 26.43], [-2.2, 0.77, 48.25], [-2.2, 2.81, 48.44], [-3.82, 3.23, 47.48], [-3.82, 5.12, 47.26], [-3.82, 2.53, 45.64], [-3.82, 0.64, 45.45], [-2.2, 0.12, 44.51], [-2.2, 3.2, 44.47], [-2.2, 0.6, 42.43], [-2.2, 2.74, 42.37], [-3.82, 3.24, 41.38], [-3.82, 5.14, 41.26], [-3.82, 2.53, 39.6], [-3.82, 0.63, 39.48], [-2.2, 0.13, 38.49], [-2.2, 3.21, 38.43], [-2.2, 0.6, 36.39], [-2.2, 2.74, 36.33], [-3.82, 3.24, 35.35], [-3.82, 5.14, 35.23], [-3.82, 2.53, 33.57], [-3.82, 0.63, 33.44], [-2.2, 0.13, 32.46], [-2.2, 3.21, 32.4], [-2.2, 0.58, 30.39], [-2.21, 2.71, 30.3], [-3.82, 3.2, 29.3], [-3.85, 5.1, 29.31], [-3.85, 2.42, 27.51], [-3.73, 0.5, 27.52], [-2.19, 5.04, 26.72], [-2.17, 3.02, 26.34], [-5.44, 0.77, 48.25], [-5.43, 2.81, 48.44], [-7.05, 3.23, 47.48], [-7.05, 5.12, 47.26], [-7.05, 2.53, 45.64], [-7.05, 0.64, 45.45], [-5.43, 0.12, 44.51], [-5.43, 3.2, 44.47], [-5.43, 0.6, 42.43], [-5.43, 2.74, 42.37], [-7.05, 3.24, 41.38], [-7.05, 5.14, 41.26], [-7.05, 2.53, 39.6], [-7.05, 0.63, 39.48], [-5.43, 0.13, 38.49], [-5.43, 3.21, 38.43], [-5.43, 0.6, 36.39], [-5.43, 2.74, 36.33], [-7.05, 3.24, 35.35], [-7.05, 5.14, 35.23], [-7.05, 2.53, 33.57], [-7.05, 0.63, 33.44], [-5.43, 0.13, 32.46], [-5.43, 3.21, 32.4], [-5.49, 0.61, 30.35], [-5.46, 2.75, 30.28], [-7.05, 3.28, 29.29], [-7.07, 5.19, 29.03], [-7.08, 2.62, 27.49], [-7.04, 0.73, 27.22], [-5.28, 0.1, 26.42], [-5.43, 3.19, 26.32]], "largest_force_eV_per_A": 0.026}, "run_times": ["structure search with the learned potential PET-MAD and D3 (176 atoms): 413 s on 16 vCPUs (Intel Xeon).", "r²SCAN+rVV10 potentials and edges of a bulk crystal in our DFT code, 2 runs (8 to 10 atoms): 4 to 12 s each on 16 vCPUs (AMD EPYC).", "HSE06 band edges of a bulk crystal in our DFT code, 2 runs (8 to 10 atoms): 7 to 22 s each on 16 vCPUs (AMD EPYC).", "r²SCAN+rVV10 relaxation of a slab in our DFT code, 5 runs (80 to 176 atoms): 86 to 515 s each on 16 vCPUs (Intel Xeon).", "r²SCAN+rVV10 single point of a slab in our DFT code, 5 runs (80 to 176 atoms): 22 to 158 s each on 16 vCPUs (Intel Xeon)."]}